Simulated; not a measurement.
{"property": "energy of slip along a plane", "host": "NiAl", "host_structure": "B2", "slip": "slip by [0 0 1] on (1 0 0)", "series": ["The slip by [0 0 1] on (1 0 0) in B2 crystals", "Slip in B2 NiAl"], "definition": "It's the generalised stacking-fault energy: the excess over the perfect crystal, for each unit of area, as the crystal above a plane slips on that below. Its highest value is the unstable fault energy, and isn't a dislocation's Peierls barrier. On the straight path the atoms and the cell relax only along the normal. Its second half mirrors its first. No atom relaxes along the vector, and the plane keeps its smallest cell, so a lower route may exist.", "method": "r²SCAN, with plane waves and PAW, in a leaning periodic cell of 16 atoms with no vacuum, and one slip plane in its 23 Å. The learned potential PET-MAD mapped 121 shifts, up to 1.0 Å to either side of the straight path. It found no route over 4% lower, and r²SCAN's top fell by under 2% when it was shaken and freed sideways. The plane waves faded out smoothly about a cutoff of 480 eV, with Gaussian smearing of 0.2 eV, and energies are taken to zero width. It was relaxed on 12×12×1 k-points, and its energy is on 20×20×2 (generalised). The DFT code's search for lower electronic states ran on each final structure, and included magnetic ones. PBEsol, RPBE and LDA repeated the highest points as single points on r²SCAN's structures, at 360, 360 and 360 eV. The structures were scaled by 0.999 for PBEsol, 1.018 for RPBE and 0.989 for LDA, which brings the pure host to that functional's own volume. There is no spin–orbit coupling, and no vibration or temperature. Neighbours are listed out to 3.03 Å, or to 1.22 times the nearest one's distance if that is more.", "known_errors": "The energy of slip hasn't been checked against measurements. Cells half as long again moved six curves' tops by 0.3% on average. A search on a wider grid, with about four times the points, found no lower unbroken path for any of 20 curves drawn at random.", "geometry_r2SCAN": {"vector_in_the_printed_cells_ang": [0.0, -2.864, 0.0], "its_length_ang": 2.864, "gap_between_the_atomic_planes_ang": 1.432}, "straight_path": {"highest_energy_mJ_per_m2": {"r2SCAN": 1635, "PBEsol": 1528, "RPBE": 1320, "LDA": 1561}, "agreement": "The methods agree on the sign. They span 315, or 21% of their mean size.", "its_share_of_the_vector": 0.5, "steepest_slope_r2SCAN_GPa": 19.53, "curve_r2SCAN": {"share_of_the_vector": [0.1, 0.2, 0.3, 0.4, 0.5], "energy_mJ_per_m2": [273, 812, 1265, 1538, 1635], "restoring_stress_GPa": [16.87, 18.31, 12.44, 6.23, 0.0], "expansion_along_the_normal_ang": [0.05, 0.19, 0.35, 0.47, 0.52], "shortest_distance_across_the_plane_ang": ["Ni–Al 2.37", "Ni–Al 2.37", "Ni–Al 2.40", "Ni–Al 2.43", "Ni–Al 2.44"]}, "at_the_highest_point_r2SCAN": {"on_the_coarser_mesh_mJ_per_m2": 1640, "nearest_inequivalent_atoms": [{"element": "Ni", "height_ang": -3.78, "neighbours_ang": "4 Al at 2.476, 4 Al at 2.497, 1 Ni at 2.786, 1 Ni at 2.851, 4 Ni at 2.864", "bader_charge_e": -1.84}, {"element": "Al", "height_ang": -2.31, "neighbours_ang": "4 Ni at 2.421, 4 Ni at 2.497, 4 Al at 2.864, 1 Al at 2.885", "bader_charge_e": 1.97}, {"element": "Ni", "height_ang": -0.99, "neighbours_ang": "4 Al at 2.421, 2 Al at 2.442, 1 Ni at 2.786, 4 Ni at 2.864", "bader_charge_e": -1.71}, {"element": "Al", "height_ang": 0.99, "neighbours_ang": "2 Ni at 2.442, 4 Ni at 2.504, 4 Al at 2.864, 1 Al at 2.891", "bader_charge_e": 1.66}, {"element": "Ni", "height_ang": 2.46, "neighbours_ang": "4 Al at 2.472, 4 Al at 2.504, 1 Ni at 2.852, 4 Ni at 2.864", "bader_charge_e": -2.03}, {"element": "Al", "height_ang": 3.88, "neighbours_ang": "4 Ni at 2.472, 4 Ni at 2.482, 4 Al at 2.864, 1 Al at 2.874, 1 Al at 2.891", "bader_charge_e": 1.94}], "cell_ang": [[2.864, 0.0, 0.0], [0.0, 2.864, 0.0], [0.0, -1.432, 23.435]], "atoms_ang": ["Al 1.432 1.432 0.615", "Ni 0.000 0.000 2.047", "Al 1.432 1.432 3.489", "Ni 0.000 0.000 4.931", "Al 1.432 1.432 6.357", "Ni 0.000 0.000 7.782", "Al 1.432 1.432 9.242", "Ni 0.000 0.000 10.568", "Al 1.432 0.000 12.546", "Ni 0.000 1.432 14.019", "Al 1.432 0.000 15.438", "Ni 0.000 1.432 16.872", "Al 1.432 0.000 18.312", "Ni 0.000 1.432 19.740", "Al 1.432 0.000 21.180", "Ni 0.000 1.432 22.620"]}}, "perfect_crystal_r2SCAN": {"space_group": "Pm-3m (221)", "unstrained_cell_to_which_the_indices_refer": {"a_ang": 2.864, "b_ang": 2.864, "c_ang": 2.864, "alpha": 90.0, "beta": 90.0, "gamma": 90.0}, "bulk_modulus_at_fixed_shape_and_sites_GPa": 176, "atoms": [{"element": "Al", "neighbours_ang": "8 Ni at 2.480, 6 Al at 2.864", "bader_charge_e": 1.94}, {"element": "Ni", "neighbours_ang": "8 Al at 2.480, 6 Ni at 2.864", "bader_charge_e": -1.94}]}, "run_times": ["r²SCAN relaxation of the perfect crystal, in the DFT code (2 atoms): 16 s on 8 vCPUs (AMD EPYC).", "a search of paths of slip on the learned potential PET-MAD (10 atoms): 21 s on 16 vCPUs (AMD EPYC).", "r²SCAN single points of the perfect crystal, in the DFT code (16 atoms): 47 s on 8 vCPUs (AMD EPYC).", "r²SCAN relaxations and single points along a slip, in the DFT code, 2 runs (16 atoms): 196 to 431 s each on 16 vCPUs (AMD EPYC).", "PBEsol search for the perfect crystal's volume, in the DFT code (2 atoms): 5 s on 8 vCPUs (AMD EPYC).", "PBEsol single points on r²SCAN's structures, in the DFT code (16 atoms): 65 s on 16 vCPUs (AMD EPYC).", "RPBE search for the perfect crystal's volume, in the DFT code (2 atoms): 7 s on 8 vCPUs (AMD EPYC).", "RPBE single points on r²SCAN's structures, in the DFT code (16 atoms): 45 s on 16 vCPUs (AMD EPYC).", "LDA search for the perfect crystal's volume, in the DFT code (2 atoms): 6 s on 8 vCPUs (AMD EPYC).", "LDA single points on r²SCAN's structures, in the DFT code (16 atoms): 36 s on 16 vCPUs (AMD EPYC)."]}